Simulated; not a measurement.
{"material": "Pm-3m PaIr₃(110) on P6₃/mmc SrCuAs(10-12)", "family": "metals on semiconductors and insulators", "design": {"substrate": "SrCuAs", "film": "PaIr3", "fit": 1}, "method": "One abrupt interface between two stoichiometric slabs in vacuum, at 0 K, with the film strained to the substrate. Indices are on the axes of each space group's standard setting. Each crystal was relaxed beforehand in r²SCAN+rVV10 in VASP. The learned potential PET-MAD ranked its faces and endings, and with D3 chose the arrangement, and but for magnetic metals and some other magnets set the film's thinning and inner displacements and each slab's far face, which DFT holds as they are. r²SCAN+rVV10 in our DFT code (PAW, 480 eV, dipole correction) relaxed up to 6 Å on each side of the interface, and the same atoms of each slab alone, for up to three pairs of endings. The values are those of the pair with the highest work of separation less the cost of its two cuts, which is the potential's less what the bare slabs gain in DFT. Band edges are those of the unstrained bulk crystals in HSE06, plus any spin–orbit shift from r²SCAN in VASP, lined up by the atoms' potentials in each slab's middle, and followed to the interface along any field there.", "check_against_measurements": {"summary": "The barriers were compared with published measurements on 249 pairs, whatever face was measured and with a pair's two barriers related by its measured gap, and were 0.45 eV off for electrons and 0.53 for holes (root mean square), with the largest misses on wide gaps. Their differences between two substrates under one metal beat predicting none, though for electrons only narrowly without the gaps of over 5 eV, but those between two metals on one substrate didn't: they were 0.44 eV off against 0.38, though 70% of those measured at 0.2 eV or more had the right sign. The works were compared with those of 62 pairs, mostly from liquid drops on ceramics or glass and then raised by 28% (the median by which the solid metals' calculated surface energies exceed their liquids' measured surface tensions), and were 0.76 J/m² too high on average, most of all on nitrides, SiC and diamond, and their differences were worse than predicting none (1.04 against 0.54 J/m²). The dipole is unchecked. Where two metals' barriers were calculated to differ by 0.65 eV or more, the measured difference was typically a third of that, so a ranking of metals is the calculation's, and may not hold in real contacts. The 25 electron barriers that were calculated at 0.6 eV or less, with 1.5 eV or more for holes, were 0.5 eV too low on average. About a fifth of the library was added after this comparison: most of its magnets, ordered alloys and semimetals, every crystal of over 24 atoms, and those with Pr, Nd or a noble gas. Eleven electron barriers with those metals, seven of them Cr's, were then 0.77 eV off, or 0.43 without Cr on BN, which was 2.2 eV too low. Three more were stopped unfinished.", "properties": {"electron barrier": {"bar": "missed, with an error in a change of substrate of 0.63 eV, against a bar of 0.40 and 1.31 for predicting no change", "least_change_taken_as_resolved": "0.65 eV"}, "hole barrier": {"bar": "missed, with an error in a change of substrate of 0.80 eV, against a bar of 0.40 and 1.71 for predicting no change", "least_change_taken_as_resolved": "0.8 eV"}}, "failed": {"a barrier's change between two metals on one substrate": "an error of 0.44 eV, against a bar of 0.40 and 0.38 for predicting no change", "work of separation": "an error in a change of 1.04 J/m², against a bar of 0.45 and 0.54 for predicting no change"}}, "known_limit": "Against measurements of liquid metals on crystals with a gap, this method's works of separation did worse than predicting no change. They are those of ideal, clean faces, and can be many times the measured ones, above all on diamond, SiC and nitrides.", "warnings": ["Nothing tests how far the two crystals would react in time, or whether this interface could be grown. Other faces, endings or oxygen contents can give very different values."], "caution": "Some of these results are doubtful; see the notes after them.", "substrate": {"formula": "SrCuAs", "space_group": "P6_3/mmc", "lattice_lengths_A": [4.242, 4.242, 8.512], "face": "(10-12)", "cells_in_the_ending": 1, "outer_planes_before_relaxing": "CuAs, Sr₂ at 0.5 Å, CuAs at 0.9 Å, CuAs at 2.8 Å", "on_the_relaxed_bare_face": "each element's outermost atom lies at a depth of 0.0 Å for As, 0.1 Å for Cu and 0.2 Å for Sr", "hse06_gap_eV": 0.52, "r2scan_rvv10_gap_without_spin_orbit_coupling_eV": 0.11, "spin_orbit_coupling_included": true, "bare_ionisation_energy_eV": 3.25, "bare_electron_affinity_eV": 2.73}, "film": {"formula": "PaIr3", "space_group": "Pm-3m", "lattice_lengths_A": [4.049, 4.049, 4.049], "face": "(110)", "cells_in_the_ending": 1, "outer_planes_before_relaxing": "Ir₂, PaIr at 1.4 Å, Ir₂ at 2.9 Å", "on_the_relaxed_bare_face": "each element's outermost atom lies at a depth of 0.0 Å for Ir and 1.0 Å for Pa", "note": "The lattice lengths are the unstrained crystal's, and the bare levels the strained film's.", "bare_work_function_eV": 4.6}, "fit": "2 cells of PaIr₃(110) on 1 of SrCuAs(10-12), with [001] along [1-210], in 47.7 Å² and 88 atoms; the film is strained by +4.8% and −1.8% in the plane and −0.9% along its normal", "values": {"electron_barrier_eV": 0.59, "hole_barrier_eV": -0.07, "work_of_separation_J_per_m2": 2.9, "shortest_distance_across_A": 2.42, "interface_dipole_eV": 1.28}, "standard_errors": {"electron_barrier_eV": 0.2, "hole_barrier_eV": 0.2, "interface_dipole_eV": 0.2}, "definitions": {"electron_barrier_eV": "The substrate's conduction edge less the Fermi level.", "hole_barrier_eV": "The Fermi level less the substrate's valence edge.", "work_of_separation_J_per_m2": "The energy to part the interface into two relaxed slabs, with the film still strained.", "shortest_distance_across_A": "The shortest distance between an atom of the substrate and one of the film.", "interface_dipole_eV": "How far joining raises the film's levels against the substrate's, from where a common vacuum level puts them.", "standard_errors": "Rough allowances for tied endings, a field in a slab, charge in r²SCAN's bands or a semimetal's gap on the k-mesh. They aren't statistical, and leave out the method's own error."}, "search": ["the learned potential PET-MAD, with D3's dispersion, relaxed 32 placings of 3 pairs of endings, and has a work of separation of 3.06 J/m² for this one", "SrCuAs ends, before relaxing and in one cell of its face, in CuAs, Sr₂ at 0.5 Å, CuAs at 0.9 Å, CuAs at 2.8 Å", "PaIr₃ ends, before relaxing and in one cell of its face, in Ir₂, PaIr at 1.4 Å, Ir₂ at 2.9 Å"], "other_endings": ["in the same DFT with PaIr₃ ending in Ir, PaIr at 1.4 Å, Ir₂ at 2.9 Å (the cut goes through a plane of Ir₂, and leaves it partly filled, with Ir), which ranks 0.58 J/m² behind: electron barrier 0.53 eV, hole barrier 0.00 eV, dipole +0.89 eV and work of separation 2.54 J/m², with a bare work function of 4.15 eV for PaIr₃ and Ir–As nearest across (its joined cell's furthest atom, of Cu, moved 0.39 Å; less sure, for charge in r²SCAN's own bands and a negative barrier)", "in the same DFT with PaIr₃ ending in PaIr, Ir₂ at 1.4 Å, PaIr at 2.9 Å, which ranks 1.00 J/m² behind: electron barrier 0.46 eV, hole barrier 0.06 eV, dipole −0.09 eV and work of separation 1.89 J/m², with a bare work function of 3.10 eV for PaIr₃ and Ir–Cu nearest across (its joined cell's furthest atom, of Cu, moved 0.83 Å; less sure, for charge in r²SCAN's own bands)"], "bonding": "shortest distance across 2.42 Å (Ir–As, the film's atom first); contacts within 1.17 times their covalent radii and 0.7 Å of both atoms' shortest: Ir–As 6.3 per nm² at 2.42–2.64 Å, Ir–Cu 6.3 per nm² at 2.52–2.76 Å, Ir–Sr 12.6 per nm² at 2.88–3.49 Å, Pa–Cu 2.1 per nm² at 3.02 Å", "structure": {"cell_A": [[4.242, 0.0, 0.0], [0.0, 11.245, 0.0], [0.0, 0.0, 48.0]], "symbols": "Cu As Sr Sr Cu As Cu As Sr Sr Cu As Cu As Sr Sr Cu As Cu As Sr Sr Cu As Cu As Sr Sr Cu As Cu As Sr Sr Cu As Cu As Sr Sr Cu As Cu As Sr Sr Cu As Pa Ir Ir Ir Pa Ir Ir Ir Pa Ir Ir Ir Pa Ir Ir Ir Pa Ir Ir Ir Pa Ir Ir Ir Pa Ir Ir Ir Pa Ir Ir Ir Pa Ir Ir Ir Pa Ir Ir Ir", "substrate_atoms": 48, "positions_from_the_learned_potential_A": [[2.12, 2.64, 6.92], [4.24, 8.1, 6.73], [2.12, 5.86, 6.95], [4.24, 11.2, 7.14], [2.12, 8.89, 7.54], [4.24, 3.28, 7.46], [4.24, 4.89, 9.34], [2.12, 10.56, 9.39], [4.24, 8.09, 9.87], [2.12, 2.48, 9.93], [4.24, 0.08, 10.32], [2.12, 5.66, 10.28], [2.12, 7.28, 12.16], [4.24, 1.65, 12.16], [2.12, 10.49, 12.63], [0.0, 4.87, 12.63], [2.12, 2.45, 13.09], [0.0, 8.08, 13.09], [4.24, 9.68, 14.94], [2.12, 4.05, 14.94], [0.0, 1.64, 15.41], [2.12, 7.27, 15.41], [0.0, 4.85, 15.87], [2.12, 10.48, 15.87], [2.12, 0.83, 17.73], [4.24, 6.45, 17.73], [2.12, 4.04, 18.19], [0.0, 9.67, 18.19], [2.12, 7.25, 18.65], [0.0, 1.63, 18.65], [4.24, 3.23, 20.51], [2.12, 8.86, 20.51], [0.0, 6.44, 20.97], [2.12, 0.82, 20.97], [0.0, 9.66, 21.43], [2.12, 4.03, 21.43], [2.17, 5.65, 23.27], [4.21, 0.02, 23.28], [2.13, 8.84, 23.7], [4.23, 3.23, 23.76], [2.07, 0.78, 24.2], [0.07, 6.47, 24.12], [0.03, 7.92, 26.08], [2.08, 2.37, 26.07], [3.93, 11.23, 26.61], [2.68, 5.57, 26.6], [4.2, 3.05, 26.95], [2.09, 8.72, 26.85], [3.42, 8.72, 41.27], [3.42, 0.28, 41.2], [1.3, 7.35, 40.03], [1.3, 10.09, 40.03], [3.42, 0.28, 38.52], [3.43, 8.72, 38.5], [1.31, 10.13, 37.07], [1.31, 7.32, 37.07], [3.43, 8.72, 35.64], [3.43, 0.29, 35.64], [1.31, 7.32, 34.22], [1.31, 10.13, 34.23], [3.44, 0.29, 32.76], [3.44, 8.73, 32.79], [1.34, 10.12, 31.42], [1.31, 7.33, 31.41], [3.48, 8.71, 29.85], [3.57, 0.3, 29.93], [1.15, 7.25, 28.62], [1.52, 10.2, 28.69], [3.42, 3.1, 41.27], [3.42, 5.9, 41.2], [1.3, 1.72, 40.03], [1.3, 4.47, 40.03], [3.42, 5.91, 38.52], [3.43, 3.1, 38.5], [1.31, 4.5, 37.07], [1.31, 1.7, 37.07], [3.43, 3.1, 35.64], [3.43, 5.91, 35.64], [1.31, 1.7, 34.22], [1.31, 4.51, 34.23], [3.42, 5.92, 32.77], [3.42, 3.1, 32.8], [1.28, 4.49, 31.44], [1.32, 1.71, 31.38], [3.38, 3.09, 29.86], [3.3, 5.93, 29.96], [1.49, 1.66, 28.56], [1.04, 4.53, 28.72]], "relaxed_positions_A": [[2.12, 2.64, 6.92], [4.24, 8.1, 6.73], [2.12, 5.86, 6.95], [4.24, 11.2, 7.14], [2.12, 8.89, 7.54], [4.24, 3.28, 7.46], [4.24, 4.89, 9.34], [2.12, 10.56, 9.39], [4.24, 8.09, 9.87], [2.12, 2.48, 9.93], [4.24, 0.08, 10.32], [2.12, 5.66, 10.28], [2.12, 7.28, 12.16], [4.24, 1.65, 12.16], [2.12, 10.49, 12.63], [0.0, 4.87, 12.63], [2.12, 2.45, 13.09], [0.0, 8.08, 13.09], [4.24, 9.68, 14.94], [2.12, 4.05, 14.94], [0.0, 1.64, 15.41], [2.12, 7.27, 15.41], [0.0, 4.85, 15.87], [2.12, 10.48, 15.87], [2.12, 0.83, 17.73], [4.24, 6.45, 17.73], [2.12, 4.04, 18.19], [0.0, 9.67, 18.19], [2.12, 7.25, 18.65], [0.0, 1.63, 18.65], [4.24, 3.23, 20.51], [2.12, 8.86, 20.51], [0.0, 6.44, 20.97], [2.12, 0.82, 20.97], [0.0, 9.66, 21.43], [2.12, 4.03, 21.43], [2.17, 5.64, 23.29], [4.21, 0.02, 23.29], [2.14, 8.84, 23.73], [4.25, 3.23, 23.76], [2.07, 0.76, 24.22], [0.07, 6.48, 24.13], [0.06, 7.9, 26.17], [2.09, 2.37, 26.09], [3.95, 11.25, 26.62], [2.64, 5.56, 26.57], [4.22, 3.07, 26.96], [2.12, 8.73, 26.89], [3.41, 8.66, 41.24], [3.41, 0.23, 41.17], [1.29, 7.29, 40.0], [1.29, 10.04, 40.0], [3.41, 0.23, 38.49], [3.41, 8.67, 38.47], [1.29, 10.07, 37.04], [1.29, 7.27, 37.04], [3.42, 8.67, 35.61], [3.42, 0.24, 35.61], [1.29, 7.27, 34.19], [1.29, 10.08, 34.19], [3.43, 0.24, 32.75], [3.42, 8.68, 32.78], [1.33, 10.06, 31.41], [1.31, 7.28, 31.4], [3.44, 8.66, 29.87], [3.56, 0.24, 29.95], [1.12, 7.23, 28.63], [1.49, 10.18, 28.72], [3.41, 3.04, 41.24], [3.41, 5.85, 41.17], [1.29, 1.67, 40.0], [1.29, 4.41, 40.0], [3.41, 5.85, 38.49], [3.41, 3.04, 38.47], [1.29, 4.45, 37.04], [1.29, 1.64, 37.04], [3.42, 3.05, 35.61], [3.42, 5.86, 35.61], [1.29, 1.64, 34.19], [1.29, 4.45, 34.19], [3.41, 5.86, 32.76], [3.41, 3.04, 32.78], [1.28, 4.43, 31.43], [1.31, 1.66, 31.38], [3.38, 3.05, 29.87], [3.29, 5.88, 29.99], [1.47, 1.66, 28.56], [1.03, 4.53, 28.73]], "largest_force_eV_per_A": 0.024}, "notes_on_the_results": {"warnings": ["The Fermi level has reached r²SCAN's own valence band, whose carriers hold it back, so the barriers are less sure. The edges are read just behind the relaxed atoms.", "A negative barrier's size isn't reliable, since the edges were corrected after the charge had settled, and the k-mesh misses the band's extremum. It means that there is little or no barrier, and that the other is about the gap."]}, "run_times": ["structure search with the learned potential PET-MAD and D3 (88 atoms): 155 s on 16 vCPUs (Intel Xeon).", "r²SCAN+rVV10 potentials and edges of a bulk crystal in our DFT code (6 atoms): 8 s on 16 vCPUs (AMD EPYC).", "HSE06 band edges of a bulk crystal in our DFT code (6 atoms): 10 s on 16 vCPUs (AMD EPYC).", "r²SCAN+rVV10 relaxation of a slab in our DFT code, 6 runs (40 to 88 atoms): 256 to 3,407 s each on 16 vCPUs (AMD EPYC, Intel Xeon).", "r²SCAN+rVV10 single point of a slab in our DFT code, 6 runs (40 to 88 atoms): 291 to 3,539 s each on 16 vCPUs (AMD EPYC, Intel Xeon).", "r²SCAN+rVV10 relaxation of a slab in our DFT code (48 atoms): 82 s on 16 vCPUs (Intel Xeon).", "r²SCAN+rVV10 single point of a slab in our DFT code (48 atoms): 89 s on 16 vCPUs (AMD EPYC)."]}